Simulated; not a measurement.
{"title": "Diffusion of Pt through ordered TiTaN₂, as an interstitial", "series": ["Guests in ordered TiTaN₂, between the sites", "Pt in conducting nitrides, between the sites"], "method": "Plane-wave PAW DFT in our DFT code, in a neutral periodic cell of the ideal crystal, of fixed size, at 0 K, with no zero-point energy or spin–orbit coupling. The learned potential PET-OMat-S 1.0 proposed starting structures, and gives none of the values. r²SCAN relaxed them with quicker settings: a 2×2×2 k-mesh, a smearing of 0.2 eV, coarser grids, larger cores for a host's late metals, and plane waves that fade out around 390 eV. r²SCAN's energies are single points at those structures, on a 6×6×6 mesh (interpolated from a coarser one) with that cutoff at 570 eV and a search for lower electronic and magnetic states, and are extrapolated from a smearing of 0.1 eV to none. PBEsol, RPBE and optB86b-vdW gave single points on the coarse mesh, with spin only where r²SCAN has moments and with those structures stretched to each one's own lattice, and take r²SCAN's correction for the mesh. Tantalum has 13 valence electrons.", "search": "The potential found 24 forms and tried 75 paths between them. r²SCAN then made 29 relaxations, screened the saddles that could matter by single points, and made 21 climbing-image elastic bands, from bent starts. No saddle's vibrations were calculated. The search lets the guest push out a host atom that stays near, but adds no other defect to the ideal crystal. This is diffusion through the perfect lattice, while in a real film grain boundaries are often much faster.", "definitions": "The migration barrier is the highest saddle of the lowest path found on which the guest can travel without end, over the defect's lowest form. The highest saddle over the guest's own element is the solution energy plus the barrier. The guest comes from face-centred cubic Pt. A relaxation volume is by how much the defect would swell the crystal at a fixed shape (which the bulk modulus also assumes), and directions are on the conventional cell's three axes.", "known_errors": "Interstitials' barriers in compounds haven't been checked against measurements. In tests, a final mesh 1.6 times as dense moved 9 barriers by 0.01 eV on average (0.4% of their size, and 0.03 eV at most), and 21 vacancies' formation energies by 0.03 eV on average (1.4% of their size, and 0.13 eV at most). Cells of twice the size moved 14 barriers by 0.09 eV on average (3.0% of their size, and 0.39 eV at most), and 12 vacancies' formation energies by 0.07 eV on average (2.3% of their size, and 0.29 eV at most). VASP in our DFT code's place moved 7 barriers by 0.01 eV on average (0.3% of their size, and 0.02 eV at most), and 4 vacancies' formation energies by 0.01 eV on average (0.3% of their size, and 0.02 eV at most). The search can miss a lower path or form. Of 53 routes that a test searched again, twice as hard and with other potentials, 4 ended with a saddle or a resting form over 0.1 eV lower, and 2 with one that much higher, by up to 23% of the barrier. ", "host": {"name": "ordered TiTaN₂", "structure": "rock salt with its two metals in the γ-LiFeO₂ order, as a model of the random alloy", "space_group": "I4_1/amd (141)", "r²SCAN lattice constants, Å": [4.319, 4.319, 8.647], "r²SCAN bulk modulus, GPa": 322, "supercell": "128 sites, at least 12.22 Å from their images", "formation energy, eV per atom": {"r²SCAN": -1.5, "PBEsol": -1.53, "RPBE": -1.12, "optB86b-vdW": -1.53}, "r²SCAN mean Bader charges, e": {"Ti": 1.74, "Ta": 2.06, "N": -1.9}}, "values": {"migration barrier, eV": {"r²SCAN": 1.27, "PBEsol": 1.09, "RPBE": 1.19, "optB86b-vdW": 1.19}, "solution energy, eV": {"r²SCAN": 8.81, "PBEsol": 9.54, "RPBE": 8.49, "optB86b-vdW": 9.12}, "highest saddle over the guest's own element, eV": {"r²SCAN": 10.08, "PBEsol": 10.64, "RPBE": 9.69, "optB86b-vdW": 10.31}, "directions": "That barrier is for travel along [1 0 0] or any equivalent.", "migration barrier in all three dimensions, eV": {"r²SCAN": 1.42, "PBEsol": 1.32, "RPBE": 1.38, "optB86b-vdW": 1.39}, "with the guest never resting on a host atom's site": {"lowest such form over the lowest of all, eV": {"r²SCAN": 0.45, "PBEsol": 0.32, "RPBE": 0.5, "optB86b-vdW": 0.43}, "migration barrier from that form, eV": {"r²SCAN": 0.82, "PBEsol": 0.77, "RPBE": 0.69, "optB86b-vdW": 0.76}}, "agreement": "r²SCAN, PBEsol, RPBE and optB86b-vdW put the migration barrier from 1.09 to 1.27 eV, a spread of 14% of r²SCAN's value."}, "rates": {"about": "Each is log₁₀ of a rate in s⁻¹, as ν exp(−E/kT) with that functional's energy. ν is 2.7 THz, the frequency in a sine-shaped well of the limiting hop's r²SCAN height, length and mass. That leaves out the entropy and the number of equivalent hops, which can add two or more decades, and an error of 0.1 eV is 0.75 decades at 400 °C.", "one interstitial's passages over the highest saddle": {"100 °C": {"r²SCAN": -4.7, "PBEsol": -2.3, "RPBE": -3.7, "optB86b-vdW": -3.6}, "400 °C": {"r²SCAN": 2.9, "PBEsol": 4.3, "RPBE": 3.5, "optB86b-vdW": 3.5}, "800 °C": {"r²SCAN": 6.5, "PBEsol": 7.3, "RPBE": 6.8, "optB86b-vdW": 6.9}}}, "the lowest form, in r²SCAN": {"form": "The guest is on a site of N, 0.45 Å from its centre. Empty or shared site: Ti (1.7 Å from the guest). An atom of Ti (2.4 Å from the guest) lies off the sites, 1.88 Å from an atom of N. An atom of N (2.7 Å from the guest) lies off the sites, 1.88 Å from an atom of Ti.", "guest's nearest atoms' distances, Å": {"Ti": [2.38, 2.39, 2.55], "Ta": [2.45, 2.52, 2.7], "N": [2.72, 2.93, 2.97, 3.0, 3.07, 3.09]}, "guest's Bader charge, e": -1.47, "guest's Bader volume, Å³": 19.5, "guest's moment, μB": 0.0, "relaxation volume, Å³": 29.1, "atoms around the guest (x y z from it, Å)": "Ti -0.15 2.32 -0.51; Ti -0.56 -0.59 2.24; Ta 2.37 -0.31 -0.54; Ta -2.47 -0.14 -0.47; Ti -0.17 -2.51 -0.45; Ta -0.15 -0.22 -2.68; N 0.82 0.66 2.51; N -0.19 2.45 1.58; N 2.13 2.01 -0.47; N 2.53 -0.33 1.57; N -0.13 -2.48 1.80; N -2.46 -0.29 1.84; N -2.29 2.05 -0.47; N 2.06 -2.38 -0.46; Ta 1.98 1.91 1.63; N -0.08 2.00 -2.56; N -2.28 -2.30 -0.47; Ta -2.18 1.87 1.68; N 2.04 -0.16 -2.64; N -0.08 -2.34 -2.52; N -2.26 -0.17 -2.60"}, "the highest saddle, in r²SCAN": {"on a hop in which": "an atom of Ti moves 1.14 Å", "that atom's nearest atoms' distances, Å": {"N": [1.9, 1.91, 2.24, 2.25], "Pt": [2.21], "Ti": [2.45]}, "guest's nearest atoms' distances, Å": {"N": [1.95, 1.96], "Ti": [2.21], "Ta": [2.36]}, "guest's Bader charge, e": -0.24, "guest's Bader volume, Å³": 14.5, "guest's moment, μB": 0.0, "relaxation volume, Å³": 28.5, "atoms around the guest (x y z from it, Å)": "N 1.26 0.01 1.49; N -1.48 0.01 -1.28; Ti 1.59 0.01 -1.53; Ta -1.63 0.01 1.71; N 1.09 -2.13 -1.05; N 1.10 2.15 -1.06; Ta -1.19 -2.23 -0.91; Ta -1.19 2.24 -0.90; Ti 0.94 -2.22 1.21; Ti 0.93 2.23 1.21; N -1.28 -2.09 1.35; N -1.28 2.10 1.35; Ti -1.22 0.01 -3.24; N 0.98 0.01 -3.32"}, "path": {"about": "Energies here are r²SCAN's with the quicker settings, over form A, which is the lowest with the final ones. These hops can be repeated without end, and each round advances the guest by 2.16 Å along [1 0 0] on average.", "forms": {"A": {"energy, eV": 0.0, "form": "The guest is on a site of N, 0.45 Å from its centre. Empty or shared site: Ti (1.7 Å from the guest). An atom of Ti (2.4 Å from the guest) lies off the sites, 1.88 Å from an atom of N. An atom of N (2.7 Å from the guest) lies off the sites, 1.88 Å from an atom of Ti."}, "B": {"energy, eV": 0.42, "form": "The guest lies off the sites, 1.51 Å from the nearest. Empty or shared sites: Ti (1.5 Å from the guest), Ti (1.5 Å from the guest). An atom of Ti (2.2 Å from the guest) lies off the sites, 1.91 Å from an atom of N. An atom of Ti (2.2 Å from the guest) lies off the sites, 1.91 Å from an atom of N."}, "C": {"energy, eV": 1.09, "form": "The guest lies off the sites, 1.2 Å from the nearest. Empty or shared site: Ti (1.2 Å from the guest). An atom of Ti (2.2 Å from the guest) lies off the sites, 1.92 Å from an atom of N."}}, "hops": [{"from": "B", "to": "C", "in which": "the guest moves 1.12 Å", "top, eV": 1.1}, {"from": "C", "to": "C", "in which": "an atom of Ti moves 1.14 Å", "top, eV": 1.18}, {"from": "C", "to": "B", "in which": "the guest moves 1.12 Å", "top, eV": 1.1}]}, "run_times": ["r²SCAN relaxation of the perfect supercell, in our DFT code (128 atoms): 82 s on 16 vCPUs (AMD EPYC).", "r²SCAN single points at the full cutoff, on the fine mesh with a search for lower electronic states, and on the coarse mesh, in our DFT code, 8 runs (128 to 129 atoms): 51 to 73 s each on one H100.", "single points in PBEsol, RPBE, optB86b-vdW, in our DFT code, 2 runs (128 to 129 atoms): 12 to 46 s each on one H100.", "relaxations of a reference crystal or molecule in each functional, in our DFT code, 10 runs (1 to 8 atoms): 7 to 152 s each on 8 vCPUs (AMD EPYC).", "a search for forms and paths with the learned potential PET-OMat-S 1.0, which only proposes structures (129 atoms): 1,495 s on 8 vCPUs (AMD EPYC).", "a stretch of the search for the lowest path, which is many r²SCAN relaxations and elastic bands, in our DFT code (129 atoms): 897 s on one H100."]}